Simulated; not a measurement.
{"formula": "V3Al", "space_group": "P4/mmm", "property": "plasma frequency and Fermi velocity", "method": {"name": "r²SCAN", "program": "The DFT code and BoltzTraP2 26.3.1", "known_error": "In our tests on 28 metals, its plasma frequencies missed the measured ones by 13% in the median and were mostly too high, most of all in the magnets Fe and FeSn, at 1.7 and 2.6 times the measured."}, "notes": ["BoltzTraP2 interpolated the bands from 432 irreducible k-points. The sums over the Fermi surface are at 300 K, without spin–orbit coupling. The plasma frequency is Drude's, unscreened. All electrons are taken to have one mean free path λ, which isn't calculated. Correlations that make electrons heavier are left out.", "These are the figures of the magnetic order that is given, and can change much with that order.", "The remaining notes are on the crystal's structure and ground state.", "r²SCAN can give a metal moments that are too large, or that the real one lacks, and can choose the wrong order.", "r²SCAN's large moments on V made several metals' volumes over 5% too large in our tests."], "caution": "The crystal's structure or ground state is in some doubt; see the notes after the results.", "structure": {"cell": {"a": 3.078, "c": 5.985}, "sites": [["V", "1a", 0, 0, 0], ["V", "2h", 0.5, 0.5, 0.2296], ["Al", "1b", 0, 0, 0.5]], "relaxed_in": "r²SCAN", "starting_structure": "a guess, made by putting other elements into another crystal's structure, and relaxing or resizing it with learned potentials"}, "values": {"plasma_frequency_eV": 2.73, "rms_fermi_velocity_1e5_m_per_s": 2.88, "resistivity_times_mean_free_path_1e-16_ohm_m2": 20.0, "lowest_plasma_frequency_eV": 1.45, "highest_plasma_frequency_eV": 3.18, "resistivity_times_mean_free_path_along_best_axis_1e-16_ohm_m2": 14.7, "resistivity_times_mean_free_path_along_worst_axis_1e-16_ohm_m2": 70.3}, "ground_state": {"method": "r²SCAN", "program": "dft", "energy_above_hull_meV_per_atom": 47, "magnetic_order": "antiferromagnetic"}, "notes_on_the_results": {"notes": ["The plasma frequency is 3.18 eV in the ab plane and 1.45 along c, with a root mean square of 2.73. On their own k-mesh, these sums have 0.49 states per eV and atom at the Fermi level.", "The resistivity times λ is 14.7 × 10⁻¹⁶ Ω m² in the ab plane and 70.3 along c, with a harmonic mean of 20.0.", "The remaining notes are on the crystal's structure and ground state.", "The crystal lies 47 meV per atom above another structure of this formula, one from our own calculations in space group Fm-3m."]}, "run_times": {"this_property": ["r²SCAN single point with band energies, 5 runs (8 atoms, 768 k-points, spin-polarised): from 11 s (bands at 180 k-points) to 22 s (bands at 320 k-points) on 16 vCPUs (AMD EPYC), summing to 79 s.", "BoltzTraP2, band interpolation and Boltzmann transport, 3 runs (8 atoms, 14 bands): from 6 s (75 irreducible k-points) to 8 s (432 irreducible k-points) on 4 vCPUs (AMD EPYC), summing to 20 s.", "Together these used 22 vCPU-minutes."]}}